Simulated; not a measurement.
{"subject": "A substitution in water: the Ge–O bond of GeH₂(SiH₃)–OH, attacked in water by water, with 3 further water molecules", "context": "The cluster is a free molecule that stands for one site of SiGe, with no lattice to hold it. The etchant is met in rinses and every aqueous bath. Clusters and etchants are crossed systematically, so this needn't be a workable etch, and one step's rate isn't a film's etch rate.", "cluster_smiles": "[SiH3][GeH2:1][OH:2]", "etchant_smiles": "[OH2:3]", "numbered_atoms": "1 is the centre, 2 leaves it, and 3 or an atom like it attacks. Protons on N, O, S and halogens are free to move, so the names are of the starting forms.", "total_charge": 0, "method": {"search": "A learned potential (OrbMol-v2), with a correction for the solvent that we fitted to DFT, searched at random for the complexes, intermediates and saddles, with protons passing directly or by way of the other molecules. It kept only paths on which the named etchant breaks the named bond, though a water may bind the centre too, and which leave the cluster's other bonds whole. So an attack by another of the molecules, on another bond or on a capping group may be faster. Most of that search ran on a quicker network that we taught to copy the potential, which then refined the lowest. All structures are closed shells, so no path by way of radicals, or of the solid's own electrons and holes, was searched.", "structures_and_vibrations": "B3LYP-D4 in PySCF, in a C-PCM continuum of water with SMD's radii (but at least 2 Å for metals), then converged the lowest candidates, followed each saddle downhill to both its ends by relaxations in short steps, and gave the vibrations, by differences of its forces. Its basis is def2-SVP on H to F, and def2-TZVP on heavier atoms without the main groups' f functions, with diffuse functions on N, chalcogens and halogens. Every structure, vibration and energy here is from DFT or beyond. ", "energies": "Final energies are single points by PySCF, in the def2-TZVPD basis with density fitting, in SMD's continuum of water at 25 °C, with SMD18's radii for Br and I and at least 2 Å for each metal. Elements past Kr have def2's scalar-relativistic core potentials, and there is no other relativity, no spin–orbit coupling and no counterpoise correction. The second continuum is C-PCM, with 1.2 times the van der Waals radii (1.32 Å for H, and at least 2.4 Å for metals) and no surface tensions. The values in a vacuum are on the same structures. There most ions with two or more negative charges don't bind their last electrons, which only the basis holds in. CCSD(T) is a composite estimate of its basis limit in a vacuum, with ωB97M-V's solvation energy added: Hartree–Fock in quadruple zeta, MP2's correlation extrapolated from triple and quadruple zeta (both by PySCF), and Psi4's DLPNO-CCSD(T) less its local MP2 in triple zeta, with its normal cut-offs, but for a tight one on pairs and looser ones on triples. The bases are jun-cc-pV(n+d)Z for H, B to F and Al to Cl, cc-pwCVnZ for the d block, and aug-cc-pwCVnZ less its highest diffuse shell for the heavier p block, with core potentials from Cu on. The d block's outer cores and the heavier p block's d shells are correlated, and other cores are frozen. On 14 small reactions of ours, the local approximation was 0.014 eV (0.6% of their mean size) from canonical CCSD(T) on average, and at most 0.04 eV (3%), and bound every complex a little too weakly.", "charges_and_bond_orders": "Charges, Wiberg's bond orders (both in intrinsic atomic orbitals) and frontier levels are ωB97M-V's in SMD. Atoms are numbered by their lines in that point's own structure, and angles are in degrees.", "free_energies": "A free energy adds to each method's energy the zero-point and thermal terms of a rigid rotor and harmonic oscillator, with Grimme's free-rotor entropy for soft modes, at 1 mol/L. Each state is the lowest arrangement that was found for it, with no symmetry number or entropy of conformers, so values are for one bond. Changes of conformer and of hydrogen bonds, the moves of protons away from an intermediate's centre or within the reactants' and products' complexes, and a metal's uptake of water are all taken to be fast.", "barriers_and_rates": "The barrier is the largest rise in free energy along the path, from the separate reactants, their complex, or any intermediate that is reached before that rise's top. B3LYP-D4, with estimated thermal terms, judges which minima off the path are so reached. But where such a minimum seemed deep enough to raise the barrier, and its way in lay within about 30 kJ/mol of that top, ωB97M-V at 25 °C settles it for all methods. Every method's barrier is along the path that is lowest by ωB97M-V, which needn't be its own lowest. Rates are Eyring's, with no tunnelling or recrossing. The continuum is that of pure water at 25 °C at every temperature, which is a rough stand-in for a hot or concentrated bath, and its own entropy is counted in the energy. Bringing molecules together costs a gas's entropy here, so a barrier from the separate reactants probably grows too fast with temperature, by roughly 15 kJ/mol in 100 K, and these rates give no reliable activation energy."}, "known_errors": "These calculations missed their check against measurements, in every method. On 31 measured rates of molecules in water, ωB97M-V's barriers are 13 kJ/mol (17%) off on average, which is over a hundredfold in rate. It orders 49 of 53 clearly different pairs of molecules' rates rightly, but its differences are about as far off as the measured ones are large. Against 19 etch rates of Si, Ge and their compounds, each taken as one site's barrier, it's 27 kJ/mol (30%) off, and orders only 16 of 21 clear pairs rightly, so it doesn't predict selectivities. Its 22 activation energies are 30 kJ/mol (51%) too low on average. No molecule tested an oxidation, fluoride's attack on Si, or any bond of Si or Ge but Si–O, and nothing tested HfO₂, ZrO₂, a low-k film or any III–V compound but AlN. In our own tests, three new searches in place of the one, with an earlier and less thorough way of following them up, moved 102 barriers by 4 kJ/mol (6%) on average, 13 of them by over 10, and by at most 26. Converging and vibrating the structures again in a triple-zeta basis on every atom moved 21 smaller cases' barriers by 1.2 kJ/mol (1.4%) on average, and by at most 4. The forces leave out the grid's response. Adding it, on a finer grid, moved 34 structures' free energies by 0.3 kJ/mol on average (0.4% of a typical barrier), and by at most 3.", "separate_reactants": {"about": "The zero of every level is the cluster alone at 1 mol/L, and the etchant together with its waters at 13.8 mol/L, which is pure water's 55.3 shared among such clusters, each in the continuum.", "cluster": {"centre": "Ge2", "centre's_charge": 0.67, "centre's_neighbours": [{"atoms": "Ge2–O1", "group": "OH, which leaves", "length_ang": 1.836, "bond_order": 0.74, "charge": -0.9, "hydrogen_bonds_accepted": 0}, {"atoms": "Ge2–Si3", "group": "SiH₃", "length_ang": 2.39, "bond_order": 0.98, "charge": 0.43, "angle_from_the_leaving_atom": 104}, {"atoms": "Ge2–H5", "group": "H", "length_ang": 1.544, "bond_order": 0.93, "charge": -0.11, "angle_from_the_leaving_atom": 107}, {"atoms": "Ge2–H6", "group": "H", "length_ang": 1.544, "bond_order": 0.93, "charge": -0.11, "angle_from_the_leaving_atom": 107}], "highest_filled_eV": -10.157, "lowest_empty_eV": 1.017}, "etchant_with_its_waters": {"molecules": "4 H₂O", "highest_filled_eV": -11.552}}, "mechanism": "associative: the centre takes a new group, and the bond breaks afterwards", "lowest_path_found": [{"point": "the reactants' complex", "molecules": "GeSiH₆O + 4 H₂O", "free_energy_at_25_C_kJ_per_mol": {"ωB97M-V": 16.6, "PBE0-D3(BJ)": 10.8, "r²SCAN-D4": 11.6, "LC-ωPBE-D3(BJ)": 15.1, "CCSD(T)": 18.0, "ωB97M-V in C-PCM": 15.7}, "energy_without_thermal_terms_by_ωB97M-V_kJ_per_mol": -28.2, "centre": "Ge2", "centre's_charge": 0.66, "centre's_neighbours": [{"atoms": "Ge2–O3", "group": "OH, which leaves", "length_ang": 1.833, "bond_order": 0.73, "charge": -0.86, "hydrogen_bonds_accepted": 1}, {"atoms": "Ge2–Si1", "group": "SiH₃", "length_ang": 2.397, "bond_order": 0.97, "charge": 0.41, "angle_from_the_leaving_atom": 109}, {"atoms": "Ge2–H11", "group": "H", "length_ang": 1.539, "bond_order": 0.95, "charge": -0.09, "angle_from_the_leaving_atom": 103}, {"atoms": "Ge2–H12", "group": "H", "length_ang": 1.544, "bond_order": 0.94, "charge": -0.1, "angle_from_the_leaving_atom": 107}]}, {"point": "saddle 1", "what": "Between the two ends of its descents, Ge2–O4 forms, H13 moves from O6 to O3 and H19 moves from O5 to O6.", "unstable_mode_per_cm": "330i", "that_mode_mostly_changes": ["O5–H19", "O6–H19"], "free_energy_at_25_C_kJ_per_mol": {"ωB97M-V": 101.7, "PBE0-D3(BJ)": 96.3, "r²SCAN-D4": 86.7, "LC-ωPBE-D3(BJ)": 100.7, "CCSD(T)": 117.8, "ωB97M-V in C-PCM": 103.9}, "energy_without_thermal_terms_by_ωB97M-V_kJ_per_mol": 61.3, "note": "By ωB97M-V, with the thermal terms, it lies under a neighbouring minimum, and so is no barrier from that side.", "centre": "Ge2", "centre's_charge": 0.61, "centre's_neighbours": [{"atoms": "Ge2–O3", "group": "OH₂, which leaves", "length_ang": 2.097, "bond_order": 0.39, "charge": -0.72, "hydrogen_bonds_accepted": 0}, {"atoms": "Ge2–Si1", "group": "SiH₃", "length_ang": 2.392, "bond_order": 0.98, "charge": 0.45, "angle_from_the_leaving_atom": 91}, {"atoms": "Ge2–O4", "group": "OH₂", "length_ang": 2.238, "bond_order": 0.29, "charge": -0.73, "hydrogen_bonds_accepted": 0, "angle_from_the_leaving_atom": 173}, {"atoms": "Ge2–H11", "group": "H", "length_ang": 1.53, "bond_order": 0.96, "charge": -0.07, "angle_from_the_leaving_atom": 94}, {"atoms": "Ge2–H12", "group": "H", "length_ang": 1.525, "bond_order": 0.95, "charge": -0.08, "angle_from_the_leaving_atom": 91}], "other_changing_bonds": [{"atoms": "O3–H13", "length_ang": 1.056, "bond_order": 0.61}, {"atoms": "O5–H19", "length_ang": 1.343, "bond_order": 0.33}, {"atoms": "O6–H13", "length_ang": 1.46, "bond_order": 0.24}, {"atoms": "O6–H19", "length_ang": 1.118, "bond_order": 0.53}]}, {"point": "intermediate 1", "what": "an adduct", "molecules": "GeSiH₉O₂⁺ + OH⁻ + 2 H₂O", "free_energy_at_25_C_kJ_per_mol": {"ωB97M-V": 104.3, "PBE0-D3(BJ)": 98.5, "r²SCAN-D4": 90.7, "LC-ωPBE-D3(BJ)": 104.0, "CCSD(T)": 118.9, "ωB97M-V in C-PCM": 107.6}, "energy_without_thermal_terms_by_ωB97M-V_kJ_per_mol": 62.3, "centre": "Ge2", "centre's_charge": 0.6, "centre's_neighbours": [{"atoms": "Ge2–O3", "group": "OH₂, which leaves", "length_ang": 2.16, "bond_order": 0.34, "charge": -0.72, "hydrogen_bonds_accepted": 0}, {"atoms": "Ge2–Si1", "group": "SiH₃", "length_ang": 2.385, "bond_order": 0.98, "charge": 0.46, "angle_from_the_leaving_atom": 94}, {"atoms": "Ge2–O4", "group": "OH₂", "length_ang": 2.157, "bond_order": 0.34, "charge": -0.72, "hydrogen_bonds_accepted": 0, "angle_from_the_leaving_atom": 170}, {"atoms": "Ge2–H11", "group": "H", "length_ang": 1.525, "bond_order": 0.95, "charge": -0.07, "angle_from_the_leaving_atom": 86}, {"atoms": "Ge2–H12", "group": "H", "length_ang": 1.529, "bond_order": 0.95, "charge": -0.08, "angle_from_the_leaving_atom": 90}]}, {"point": "saddle 2", "what": "Between the two ends of its descents, Ge2–O3 breaks, H15 moves from O4 to O7 and H20 moves from O7 to O5.", "unstable_mode_per_cm": "289i", "that_mode_mostly_changes": ["O5–H20", "O7–H20"], "free_energy_at_25_C_kJ_per_mol": {"ωB97M-V": 101.3, "PBE0-D3(BJ)": 95.7, "r²SCAN-D4": 86.2, "LC-ωPBE-D3(BJ)": 100.2, "CCSD(T)": 117.3, "ωB97M-V in C-PCM": 103.9}, "energy_without_thermal_terms_by_ωB97M-V_kJ_per_mol": 61.5, "note": "By ωB97M-V, with the thermal terms, it lies under a neighbouring minimum, and so is no barrier from that side.", "centre": "Ge2", "centre's_charge": 0.61, "centre's_neighbours": [{"atoms": "Ge2–O3", "group": "OH₂, which leaves", "length_ang": 2.257, "bond_order": 0.28, "charge": -0.73, "hydrogen_bonds_accepted": 0}, {"atoms": "Ge2–Si1", "group": "SiH₃", "length_ang": 2.392, "bond_order": 0.98, "charge": 0.45, "angle_from_the_leaving_atom": 86}, {"atoms": "Ge2–O4", "group": "OH₂", "length_ang": 2.086, "bond_order": 0.4, "charge": -0.72, "hydrogen_bonds_accepted": 0, "angle_from_the_leaving_atom": 172}, {"atoms": "Ge2–H11", "group": "H", "length_ang": 1.531, "bond_order": 0.96, "charge": -0.07, "angle_from_the_leaving_atom": 90}, {"atoms": "Ge2–H12", "group": "H", "length_ang": 1.524, "bond_order": 0.95, "charge": -0.08, "angle_from_the_leaving_atom": 86}], "other_changing_bonds": [{"atoms": "O4–H15", "length_ang": 1.057, "bond_order": 0.6}, {"atoms": "O5–H20", "length_ang": 1.351, "bond_order": 0.33}, {"atoms": "O7–H15", "length_ang": 1.459, "bond_order": 0.24}, {"atoms": "O7–H20", "length_ang": 1.112, "bond_order": 0.54}]}, {"point": "the products' complex", "molecules": "GeSiH₆O + 4 H₂O", "free_energy_at_25_C_kJ_per_mol": {"ωB97M-V": 15.3, "PBE0-D3(BJ)": 9.5, "r²SCAN-D4": 10.2, "LC-ωPBE-D3(BJ)": 14.0, "CCSD(T)": 16.9, "ωB97M-V in C-PCM": 15.0}, "energy_without_thermal_terms_by_ωB97M-V_kJ_per_mol": -28.9, "centre": "Ge2", "centre's_charge": 0.66, "centre's_neighbours": [{"atoms": "Ge2–O3", "group": "OH₂, which leaves", "length_ang": 3.79, "bond_order": 0, "charge": -0.8, "hydrogen_bonds_accepted": 1}, {"atoms": "Ge2–Si1", "group": "SiH₃", "length_ang": 2.397, "bond_order": 0.97, "charge": 0.4}, {"atoms": "Ge2–O4", "group": "OH", "length_ang": 1.833, "bond_order": 0.73, "charge": -0.86, "hydrogen_bonds_accepted": 1}, {"atoms": "Ge2–H11", "group": "H", "length_ang": 1.539, "bond_order": 0.95, "charge": -0.09}, {"atoms": "Ge2–H12", "group": "H", "length_ang": 1.544, "bond_order": 0.94, "charge": -0.1}], "imaginary_modes_counted_as_real_per_cm": ["14i"]}], "barrier": {"at_25_C_kJ_per_mol": {"ωB97M-V": 104.3, "PBE0-D3(BJ)": 98.5, "r²SCAN-D4": 90.7, "LC-ωPBE-D3(BJ)": 104.0, "CCSD(T)": 118.9, "ωB97M-V in C-PCM": 107.6}, "range_over_the_methods_kJ_per_mol": 28.2, "that_range_as_percent_of_ωB97M-V's_barrier": 27, "by_ωB97M-V_it_runs": "from the separate reactants to intermediate 1", "its_parts_by_ωB97M-V_kJ_per_mol": {"energy_in_a_vacuum": 81.8, "the_continuum": -19.4, "zero_point_energy": 0.5, "thermal_enthalpy": -0.4, "minus_T_times_entropy": 41.9}, "the_same_rise_by_the_structures'_B3LYP-D4_kJ_per_mol": 94.0}, "rates": [{"celsius": 25, "barrier_by_ωB97M-V_kJ_per_mol": 104.3, "log10_of_the_rate_per_second_in_pure_water": {"ωB97M-V": -5.5, "PBE0-D3(BJ)": -4.5, "r²SCAN-D4": -3.1, "LC-ωPBE-D3(BJ)": -5.4, "CCSD(T)": -8.0, "ωB97M-V in C-PCM": -6.1}}, {"celsius": 80, "barrier_by_ωB97M-V_kJ_per_mol": 112.8, "log10_of_the_rate_per_second_in_pure_water": {"ωB97M-V": -3.8, "PBE0-D3(BJ)": -3.0, "r²SCAN-D4": -1.8, "LC-ωPBE-D3(BJ)": -3.8, "CCSD(T)": -6.0, "ωB97M-V in C-PCM": -4.3}}, {"celsius": 160, "barrier_by_ωB97M-V_kJ_per_mol": 125.3, "log10_of_the_rate_per_second_in_pure_water": {"ωB97M-V": -2.1, "PBE0-D3(BJ)": -1.4, "r²SCAN-D4": -0.5, "LC-ωPBE-D3(BJ)": -2.1, "CCSD(T)": -4.0, "ωB97M-V in C-PCM": -2.6}}], "starts_in_the_search": 10860, "series": ["Ge–OH, with H or SiH₃ on the centre, in which what changes is the number of SiH₃ groups on the centre", "GeH₂(SiH₃)–OH with each etchant"], "structures_ang": {"the separate cluster": ["O 0.934 -1.454 -1.025", "Ge 0.444 0.295 -0.756", "Si -0.856 0.219 1.249", "H 1.469 -1.551 -1.828", "H -0.347 0.748 -2.002", "H 1.740 1.126 -0.638", "H -2.026 -0.675 1.054", "H -1.332 1.587 1.578", "H -0.026 -0.295 2.367"], "the reactants' complex": ["Si -0.376 -0.967 2.057", "Ge -0.763 -2.325 0.120", "O -0.532 -1.304 -1.385", "O -0.406 2.711 0.092", "O 2.098 1.632 0.150", "O 1.990 -0.387 -1.670", "O -2.030 0.971 -1.234", "H -0.631 -1.768 3.283", "H 1.030 -0.491 2.073", "H -1.288 0.203 2.042", "H 0.270 -3.450 -0.067", "H -2.195 -2.900 0.062", "H -1.096 -0.489 -1.348", "H -0.324 3.562 -0.364", "H 0.514 2.340 0.115", "H 2.247 1.234 1.021", "H 2.097 0.868 -0.484", "H 1.072 -0.761 -1.579", "H 2.585 -1.127 -1.477", "H -1.464 1.622 -0.744", "H -2.797 0.825 -0.661"], "saddle 1": ["Si 0.551 1.674 -0.863", "Ge 0.419 -0.679 -1.269", "O -1.555 -0.485 -1.952", "O 2.418 -1.013 -0.322", "O -0.929 0.015 1.932", "O -2.713 -0.116 0.244", "O 1.582 -0.604 2.139", "H 1.163 2.299 -2.064", "H -0.805 2.238 -0.665", "H 1.404 1.956 0.314", "H 0.941 -1.229 -2.598", "H -0.011 -1.720 -0.241", "H -2.120 -0.335 -1.073", "H 3.146 -0.423 -0.575", "H 2.226 -0.840 0.655", "H -3.171 0.737 0.245", "H -1.336 0.061 2.809", "H -1.892 -1.293 -2.374", "H -1.914 -0.043 1.021", "H 2.005 0.151 2.575", "H 0.589 -0.351 2.062"], "intermediate 1": ["Si -2.944 -0.709 -1.270", "Ge -0.854 -0.166 -0.258", "O -0.458 -2.190 0.384", "O -0.872 1.886 -0.922", "O 1.914 -1.868 1.341", "O 1.471 2.605 -0.122", "O 2.412 0.607 1.117", "H -2.706 -1.169 -2.661", "H -3.597 -1.790 -0.492", "H -3.809 0.496 -1.284", "H 0.448 -0.288 -1.043", "H -0.791 0.305 1.195", "H 2.581 -2.340 0.821", "H -1.041 -2.507 1.094", "H 0.043 2.249 -0.633", "H 2.064 2.782 -0.868", "H 0.485 -2.143 0.783", "H -1.539 2.442 -0.486", "H 1.885 1.782 0.384", "H 3.161 0.866 1.672", "H 2.147 -0.848 1.246"], "saddle 2": ["Si 0.929 1.684 -0.524", "Ge 0.603 -0.574 -1.242", "O -1.235 0.206 -2.293", "O 2.127 -1.414 -0.092", "O -1.097 -0.178 1.876", "O -2.702 0.268 -0.107", "O 1.150 -1.134 2.202", "H -0.369 2.327 -0.217", "H 1.810 1.715 0.668", "H 1.586 2.420 -1.635", "H 1.201 -1.009 -2.582", "H -0.341 -1.571 -0.580", "H -1.894 0.251 -1.528", "H 3.002 -0.998 -0.164", "H 1.802 -1.306 0.908", "H -3.096 1.137 0.058", "H -1.600 -0.295 2.694", "H -1.597 -0.437 -2.924", "H -2.069 0.100 0.685", "H 0.137 -0.695 2.069", "H 1.654 -0.497 2.729"], "the products' complex": ["Si 1.693 1.495 -0.204", "Ge 2.293 -0.792 0.188", "O -0.833 -0.882 2.328", "O 0.772 -1.800 0.366", "O -2.065 0.799 -1.532", "O -0.806 -1.604 -1.851", "O -2.109 1.224 1.164", "H 0.919 1.611 -1.465", "H 0.873 2.006 0.922", "H 2.929 2.314 -0.317", "H 3.011 -1.019 1.530", "H 3.110 -1.410 -0.968", "H -1.436 -1.596 2.581", "H -0.249 -1.268 1.620", "H 0.214 -1.752 -0.453", "H -1.508 1.493 -1.915", "H -2.065 0.983 -0.557", "H -1.253 -0.721 -1.773", "H -0.270 -1.544 -2.656", "H -1.651 0.462 1.605", "H -1.570 1.998 1.387"]}, "run_times": ["search by a learned potential (OrbMol-v2) plus a model of solvation, 2 runs (12 to 21 atoms): 287 to 1,206 s each on 16 vCPUs (AMD EPYC, Intel Xeon).", "convergence of saddles, with the descents to their ends, by B3LYP-D4 in C-PCM water, in PySCF, 2 runs (21 atoms): 345 to 405 s each on 8 vCPUs (AMD EPYC, Intel Xeon).", "relaxation of the lowest candidates by B3LYP-D4 in C-PCM water, in PySCF, 3 runs (21 atoms): 178 to 300 s each on 8 vCPUs (AMD EPYC, Intel Xeon).", "vibrations by B3LYP-D4 in C-PCM water, in PySCF, 5 runs (21 atoms): 271 to 355 s each on 16 vCPUs (AMD EPYC).", "search by a learned potential (OrbMol-v2) plus a model of solvation, 2 runs (3 to 9 atoms): 10 to 30 s each on 4 vCPUs (AMD EPYC).", "relaxation of the lowest candidates by B3LYP-D4 in C-PCM water, in PySCF, 3 runs (3 to 12 atoms): 17 to 133 s each on 4 vCPUs (AMD EPYC).", "vibrations by B3LYP-D4 in C-PCM water, in PySCF, 3 runs (3 to 12 atoms): 7 to 235 s each on 4 vCPUs (AMD EPYC, Intel Xeon).", "def2-TZVPD single points in PySCF, in four functionals in SMD water, and in ωB97M-V also in C-PCM and a vacuum, 8 runs (3 to 21 atoms): 18 to 425 s each on 4 vCPUs (AMD EPYC)."]}